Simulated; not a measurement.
{"material": "Cmcm HfSi₂(010) on P4mm BaTiO₃(100)", "family": "metals on semiconductors and insulators", "design": {"substrate": "BaTiO3", "film": "HfSi2", "fit": 1}, "method": "One abrupt interface between two stoichiometric slabs in vacuum, at 0 K, with the film strained to the substrate. Indices are on the axes of each space group's standard setting. Each crystal was relaxed beforehand in r²SCAN+rVV10 in VASP. The learned potential PET-MAD ranked its faces and endings, and with D3 chose the arrangement, and but for magnetic metals and some other magnets set the film's thinning and inner displacements and each slab's far face, which DFT holds as they are. r²SCAN+rVV10 in our DFT code (PAW, 480 eV, dipole correction) relaxed up to 6 Å on each side of the interface, and the same atoms of each slab alone, for up to three pairs of endings. The values are those of the pair with the highest work of separation less the cost of its two cuts, which is the potential's less what the bare slabs gain in DFT. Band edges are those of the unstrained bulk crystals in HSE06, plus any spin–orbit shift from r²SCAN in VASP, lined up by the atoms' potentials in each slab's middle, and followed to the interface along any field there.", "check_against_measurements": {"summary": "The barriers were compared with published measurements on 249 pairs, whatever face was measured and with a pair's two barriers related by its measured gap, and were 0.45 eV off for electrons and 0.53 for holes (root mean square), with the largest misses on wide gaps. Their differences between two substrates under one metal beat predicting none, though for electrons only narrowly without the gaps of over 5 eV, but those between two metals on one substrate didn't: they were 0.44 eV off against 0.38, though 70% of those measured at 0.2 eV or more had the right sign. The works were compared with those of 62 pairs, mostly from liquid drops on ceramics or glass and then raised by 28% (the median by which the solid metals' calculated surface energies exceed their liquids' measured surface tensions), and were 0.76 J/m² too high on average, most of all on nitrides, SiC and diamond, and their differences were worse than predicting none (1.04 against 0.54 J/m²). The dipole is unchecked. Where two metals' barriers were calculated to differ by 0.65 eV or more, the measured difference was typically a third of that, so a ranking of metals is the calculation's, and may not hold in real contacts. The 25 electron barriers that were calculated at 0.6 eV or less, with 1.5 eV or more for holes, were 0.5 eV too low on average. About a fifth of the library was added after this comparison: most of its magnets, ordered alloys and semimetals, every crystal of over 24 atoms, and those with Pr, Nd or a noble gas. Eleven electron barriers with those metals, seven of them Cr's, were then 0.77 eV off, or 0.43 without Cr on BN, which was 2.2 eV too low. Three more were stopped unfinished.", "properties": {"electron barrier": {"bar": "missed, with an error in a change of substrate of 0.63 eV, against a bar of 0.40 and 1.31 for predicting no change", "least_change_taken_as_resolved": "0.65 eV"}, "hole barrier": {"bar": "missed, with an error in a change of substrate of 0.80 eV, against a bar of 0.40 and 1.71 for predicting no change", "least_change_taken_as_resolved": "0.8 eV"}}, "failed": {"a barrier's change between two metals on one substrate": "an error of 0.44 eV, against a bar of 0.40 and 0.38 for predicting no change", "work of separation": "an error in a change of 1.04 J/m², against a bar of 0.45 and 0.54 for predicting no change"}}, "known_limit": "Against measurements of liquid metals on crystals with a gap, this method's works of separation did worse than predicting no change. They are those of ideal, clean faces, and can be many times the measured ones, above all on diamond, SiC and nitrides.", "warnings": ["Nothing tests how far the two crystals would react in time, or whether this interface could be grown. Other faces, endings or oxygen contents can give very different values."], "caution": "Some of these results are doubtful; see the notes after them.", "substrate": {"formula": "BaTiO3", "space_group": "P4mm", "lattice_lengths_A": [3.976, 3.976, 4.038], "face": "(100)", "cells_in_the_ending": 1, "outer_planes_before_relaxing": "TiO₂, BaO at 2.0 Å", "on_the_relaxed_bare_face": "each element's outermost atom lies at a depth of 0.0 Å for O, 0.1 Å for Ti and 1.9 Å for Ba", "hse06_gap_eV": 3.28, "r2scan_rvv10_gap_without_spin_orbit_coupling_eV": 2.21, "spin_orbit_coupling_included": true, "bare_ionisation_energy_eV": 7.45, "bare_electron_affinity_eV": 4.16}, "film": {"formula": "HfSi2", "space_group": "Cmcm", "lattice_lengths_A": [3.649, 14.542, 3.638], "face": "(010)", "cells_in_the_ending": 1, "outer_planes_before_relaxing": "Hf, Si at 0.8 Å, Si at 2.3 Å", "on_the_relaxed_bare_face": "each element's outermost atom lies at a depth of 0.0 Å for Si and 1.2 Å for Hf", "note": "The lattice lengths are the unstrained crystal's, and the bare levels the strained film's.", "bare_work_function_eV": 4.26}, "fit": "5 cells of HfSi₂(010) on 4 of BaTiO₃(100), with [10-2] along [010], in 64.2 Å² and 160 atoms; the film is strained by −1.0% and −2.3% in the plane and +1.6% along its normal", "values": {"electron_barrier_eV": 0.19, "hole_barrier_eV": 3.09, "work_of_separation_J_per_m2": 2.28, "shortest_distance_across_A": 2.11, "interface_dipole_eV": -0.09}, "standard_errors": {"work_of_separation_J_per_m2": 0.13, "electron_barrier_eV": 0.2, "hole_barrier_eV": 0.2, "interface_dipole_eV": 0.2, "shortest_distance_across_A": 0.18}, "definitions": {"electron_barrier_eV": "The substrate's conduction edge less the Fermi level.", "hole_barrier_eV": "The Fermi level less the substrate's valence edge.", "work_of_separation_J_per_m2": "The energy to part the interface into two relaxed slabs, with the film still strained.", "shortest_distance_across_A": "The shortest distance between an atom of the substrate and one of the film.", "interface_dipole_eV": "How far joining raises the film's levels against the substrate's, from where a common vacuum level puts them.", "standard_errors": "Rough allowances for tied endings, a field in a slab, charge in r²SCAN's bands or a semimetal's gap on the k-mesh. They aren't statistical, and leave out the method's own error."}, "search": ["the learned potential PET-MAD, with D3's dispersion, relaxed 48 placings of 6 pairs of endings, and has a work of separation of 2.34 J/m² for this one", "BaTiO₃ ends, before relaxing and in one cell of its face, in TiO₂, BaO at 2.0 Å", "HfSi₂ ends, before relaxing and in one cell of its face, in Hf, Si at 0.8 Å, Si at 2.3 Å"], "other_endings": ["in the same DFT with HfSi₂ ending in Si, Hf at 0.8 Å, Si₂ at 2.9 Å, which ranks 0.09 J/m² behind: electron barrier 0.25 eV, hole barrier 3.03 eV, dipole −0.08 eV and work of separation 2.02 J/m², with a bare work function of 4.34 eV for HfSi₂ and Si–O nearest across (its joined cell's furthest atom, of Si, moved 0.99 Å; less sure, for charge in r²SCAN's own bands)", "in the same DFT with BaTiO₃ ending in BaO, TiO₂ at 2.0 Å, which ranks 1.13 J/m² behind: electron barrier 0.10 eV, hole barrier 3.19 eV, dipole +3.62 eV and work of separation 1.15 J/m², with a bare ionisation energy of 3.83 eV for BaTiO₃ and Si–O nearest across (its joined cell's furthest atom, of Si, moved 1.97 Å; less sure, for charge in r²SCAN's own bands, a rearranged joined cell, a rearranged bare slab and the start of a reaction or of mixing)", "another pair of endings ties with the first, in this ranking or in the potential's alone, so its values could have come first"], "bonding": "shortest distance across 2.11 Å (Hf–O, the film's atom first); contacts within 1.17 times their covalent radii and 0.7 Å of both atoms' shortest: Hf–O 12.5 per nm² at 2.11–2.21 Å, Hf–Ti 6.2 per nm² at 2.85–2.88 Å, Si–Ti 6.2 per nm² at 3.05–3.08 Å", "structure": {"cell_A": [[7.952, 0.0, 0.0], [0.0, 8.076, 0.0], [0.0, 0.0, 46.08]], "symbols": "Ba O Ti O O Ba O Ti O O Ba O Ti O O Ba O Ti O O Ba O Ti O O Ba O Ti O O Ba O Ti O O Ba O Ti O O Ba O Ti O O Ba O Ti O O Ba O Ti O O Ba O Ti O O Ba O Ti O O Ba O Ti O O Ba O Ti O O Ba O Ti O O Ba O Ti O O Ba O Ti O O Ba O Ti O O Ba O Ti O O Si Si Hf Si Si Hf Si Si Hf Si Si Hf Si Si Hf Si Si Hf Si Si Hf Si Si Hf Si Si Hf Si Si Hf Si Si Hf Si Si Hf Si Si Hf Si Si Hf Si Si Hf Si Si Hf Si Si Hf Si Si Hf Si Si Hf Si Si Hf", "substrate_atoms": 100, "positions_from_the_learned_potential_A": [[0.01, 0.02, 6.79], [1.98, 1.97, 6.75], [2.0, 2.07, 8.64], [1.99, 3.97, 8.65], [7.94, 1.98, 8.66], [0.0, 0.01, 10.7], [1.99, 1.97, 10.69], [1.99, 2.09, 12.66], [1.99, 3.95, 12.66], [0.0, 1.97, 12.66], [0.0, 0.01, 14.65], [1.99, 1.97, 14.65], [1.99, 2.09, 16.63], [1.99, 3.95, 16.63], [0.0, 1.97, 16.63], [0.0, 0.01, 18.62], [1.99, 1.97, 18.62], [1.98, 2.08, 20.57], [2.0, 3.96, 20.62], [0.03, 2.0, 20.63], [7.95, 8.06, 22.41], [2.08, 2.0, 22.62], [2.17, 1.79, 24.56], [1.87, 3.85, 24.8], [0.09, 1.81, 24.58], [0.01, 4.06, 6.79], [1.98, 6.01, 6.75], [2.0, 6.11, 8.64], [1.99, 8.01, 8.65], [7.94, 6.02, 8.66], [0.0, 4.05, 10.7], [1.99, 6.01, 10.69], [1.99, 6.13, 12.66], [1.99, 7.99, 12.66], [0.0, 6.01, 12.66], [0.0, 4.05, 14.65], [1.99, 6.01, 14.65], [1.99, 6.13, 16.63], [1.99, 7.99, 16.63], [0.0, 6.01, 16.63], [0.0, 4.05, 18.62], [1.99, 6.01, 18.62], [2.01, 6.08, 20.56], [2.01, 7.98, 20.63], [7.93, 6.0, 20.63], [7.94, 4.03, 22.56], [1.99, 5.92, 22.63], [1.8, 5.81, 24.56], [1.81, 7.98, 24.55], [7.87, 6.22, 24.57], [3.99, 0.02, 6.79], [5.96, 1.97, 6.75], [5.98, 2.07, 8.64], [5.96, 3.97, 8.65], [3.97, 1.98, 8.66], [3.98, 0.01, 10.7], [5.96, 1.97, 10.69], [5.96, 2.09, 12.66], [5.96, 3.95, 12.66], [3.98, 1.97, 12.66], [3.98, 0.01, 14.65], [5.96, 1.97, 14.65], [5.96, 2.09, 16.63], [5.96, 3.95, 16.63], [3.98, 1.97, 16.63], [3.98, 0.01, 18.62], [5.96, 1.97, 18.62], [5.92, 2.09, 20.57], [5.96, 3.98, 20.61], [4.0, 1.99, 20.62], [3.98, 8.07, 22.56], [5.97, 2.09, 22.63], [6.16, 2.21, 24.58], [6.08, 4.18, 24.8], [4.14, 1.9, 24.78], [3.99, 4.06, 6.79], [5.96, 6.01, 6.75], [5.98, 6.11, 8.64], [5.96, 8.01, 8.65], [3.97, 6.02, 8.66], [3.98, 4.05, 10.7], [5.96, 6.01, 10.69], [5.96, 6.13, 12.66], [5.96, 7.99, 12.66], [3.98, 6.01, 12.66], [3.98, 4.05, 14.65], [5.96, 6.01, 14.65], [5.96, 6.13, 16.63], [5.96, 7.99, 16.63], [3.98, 6.01, 16.63], [3.98, 4.05, 18.62], [5.96, 6.01, 18.62], [5.95, 6.08, 20.56], [5.94, 8.0, 20.62], [3.96, 6.0, 20.62], [3.98, 4.02, 22.63], [5.87, 6.01, 22.63], [5.78, 6.23, 24.55], [6.15, 0.04, 24.55], [3.81, 6.13, 24.78], [0.79, 1.61, 39.33], [6.36, 0.8, 39.32], [7.15, 2.41, 37.16], [7.95, 8.06, 36.46], [7.95, 4.02, 34.89], [0.79, 1.6, 34.09], [1.59, 3.22, 31.98], [7.15, 2.41, 31.97], [7.95, 4.03, 29.88], [0.74, 1.6, 29.11], [7.09, 2.17, 27.44], [0.01, 8.04, 25.7], [2.38, 4.84, 39.33], [0.0, 4.03, 39.32], [0.79, 5.64, 37.16], [1.59, 3.22, 36.46], [1.59, 7.25, 34.89], [2.38, 4.83, 34.09], [3.18, 6.45, 31.98], [0.79, 5.64, 31.97], [1.6, 7.27, 29.89], [2.37, 4.87, 29.05], [0.85, 5.87, 27.44], [1.51, 3.36, 26.88], [3.97, 8.07, 39.33], [1.59, 7.26, 39.32], [2.38, 0.79, 37.16], [3.18, 6.45, 36.46], [3.18, 2.41, 34.89], [3.97, 8.06, 34.09], [4.77, 1.6, 31.98], [2.38, 0.79, 31.97], [3.15, 2.4, 29.85], [3.97, 8.06, 29.01], [2.18, 0.78, 27.45], [3.38, 6.47, 26.85], [5.56, 3.22, 39.33], [3.18, 2.41, 39.32], [3.97, 4.02, 37.16], [4.77, 1.6, 36.46], [4.77, 5.64, 34.89], [5.56, 3.22, 34.09], [6.36, 4.83, 31.98], [3.97, 4.02, 31.97], [4.79, 5.64, 29.85], [5.57, 3.17, 29.05], [3.97, 4.02, 27.56], [4.56, 1.58, 26.85], [7.15, 6.45, 39.33], [4.77, 5.64, 39.32], [5.56, 7.25, 37.16], [6.36, 4.83, 36.46], [6.36, 0.79, 34.89], [7.15, 6.45, 34.09], [7.95, 8.06, 31.98], [5.56, 7.26, 31.97], [6.34, 0.78, 29.89], [7.2, 6.45, 29.11], [5.76, 7.26, 27.44], [6.44, 4.67, 26.87]], "relaxed_positions_A": [[0.01, 0.02, 6.79], [1.98, 1.97, 6.75], [2.0, 2.07, 8.64], [1.99, 3.97, 8.65], [7.94, 1.98, 8.66], [0.0, 0.01, 10.7], [1.99, 1.97, 10.69], [1.99, 2.09, 12.66], [1.99, 3.95, 12.66], [0.0, 1.97, 12.66], [0.0, 0.01, 14.65], [1.99, 1.97, 14.65], [1.99, 2.09, 16.63], [1.99, 3.95, 16.63], [0.0, 1.97, 16.63], [0.0, 0.01, 18.62], [1.99, 1.97, 18.62], [1.99, 2.08, 20.6], [2.0, 3.96, 20.61], [0.03, 2.0, 20.63], [7.95, 8.07, 22.39], [2.08, 2.02, 22.61], [2.21, 1.83, 24.57], [1.86, 3.83, 24.8], [0.03, 1.8, 24.57], [0.01, 4.06, 6.79], [1.98, 6.01, 6.75], [2.0, 6.11, 8.64], [1.99, 8.01, 8.65], [7.94, 6.02, 8.66], [0.0, 4.05, 10.7], [1.99, 6.01, 10.69], [1.99, 6.13, 12.66], [1.99, 7.99, 12.66], [0.0, 6.01, 12.66], [0.0, 4.05, 14.65], [1.99, 6.01, 14.65], [1.99, 6.13, 16.63], [1.99, 7.99, 16.63], [0.0, 6.01, 16.63], [0.0, 4.05, 18.62], [1.99, 6.01, 18.62], [2.01, 6.08, 20.61], [2.01, 7.99, 20.63], [7.94, 6.0, 20.63], [7.95, 4.03, 22.58], [2.02, 5.92, 22.62], [1.82, 5.79, 24.6], [1.8, 8.04, 24.53], [7.93, 6.23, 24.56], [3.99, 0.02, 6.79], [5.96, 1.97, 6.75], [5.98, 2.07, 8.64], [5.96, 3.97, 8.65], [3.97, 1.98, 8.66], [3.98, 0.01, 10.7], [5.96, 1.97, 10.69], [5.96, 2.09, 12.66], [5.96, 3.95, 12.66], [3.98, 1.97, 12.66], [3.98, 0.01, 14.65], [5.96, 1.97, 14.65], [5.96, 2.09, 16.63], [5.96, 3.95, 16.63], [3.98, 1.97, 16.63], [3.98, 0.01, 18.62], [5.96, 1.97, 18.62], [5.93, 2.09, 20.61], [5.95, 3.98, 20.61], [4.0, 1.99, 20.61], [3.98, 8.06, 22.58], [5.94, 2.09, 22.62], [6.13, 2.24, 24.61], [6.09, 4.2, 24.8], [4.14, 1.89, 24.8], [3.99, 4.06, 6.79], [5.96, 6.01, 6.75], [5.98, 6.11, 8.64], [5.96, 8.01, 8.65], [3.97, 6.02, 8.66], [3.98, 4.05, 10.7], [5.96, 6.01, 10.69], [5.96, 6.13, 12.66], [5.96, 7.99, 12.66], [3.98, 6.01, 12.66], [3.98, 4.05, 14.65], [5.96, 6.01, 14.65], [5.96, 6.13, 16.63], [5.96, 7.99, 16.63], [3.98, 6.01, 16.63], [3.98, 4.05, 18.62], [5.96, 6.01, 18.62], [5.95, 6.09, 20.59], [5.94, 8.0, 20.62], [3.97, 6.0, 20.61], [3.97, 4.03, 22.61], [5.87, 5.99, 22.61], [5.74, 6.2, 24.57], [6.15, -0.02, 24.53], [3.81, 6.14, 24.8], [0.79, 1.6, 39.44], [6.36, 0.79, 39.42], [7.15, 2.4, 37.26], [7.95, 8.05, 36.57], [7.95, 4.02, 34.99], [0.79, 1.6, 34.2], [1.59, 3.21, 32.08], [7.15, 2.4, 32.08], [7.95, 4.02, 29.99], [0.76, 1.59, 29.13], [7.11, 2.16, 27.49], [-0.0, 8.05, 25.63], [2.38, 4.83, 39.44], [0.0, 4.02, 39.42], [0.79, 5.63, 37.26], [1.59, 3.21, 36.57], [1.59, 7.25, 34.99], [2.38, 4.83, 34.2], [3.18, 6.44, 32.08], [0.79, 5.63, 32.08], [1.6, 7.26, 29.97], [2.35, 4.87, 29.11], [0.84, 5.87, 27.49], [1.51, 3.36, 26.9], [3.97, 8.06, 39.44], [1.59, 7.25, 39.42], [2.38, 0.79, 37.26], [3.18, 6.44, 36.57], [3.18, 2.4, 34.99], [3.97, 8.06, 34.2], [4.77, 1.6, 32.08], [2.38, 0.79, 32.08], [3.17, 2.42, 29.94], [3.97, 8.06, 29.06], [2.18, 0.76, 27.45], [3.33, 6.47, 26.92], [5.56, 3.22, 39.44], [3.18, 2.4, 39.42], [3.97, 4.02, 37.26], [4.77, 1.59, 36.57], [4.77, 5.63, 34.99], [5.56, 3.21, 34.2], [6.36, 4.83, 32.08], [3.97, 4.02, 32.08], [4.78, 5.62, 29.95], [5.59, 3.17, 29.11], [3.97, 4.02, 27.65], [4.62, 1.57, 26.92], [7.15, 6.45, 39.44], [4.77, 5.63, 39.42], [5.56, 7.25, 37.26], [6.36, 4.82, 36.57], [6.36, 0.79, 34.99], [7.15, 6.44, 34.2], [7.95, 8.06, 32.08], [5.56, 7.25, 32.08], [6.35, 0.78, 29.97], [7.19, 6.44, 29.13], [5.76, 7.28, 27.45], [6.44, 4.68, 26.91]], "largest_force_eV_per_A": 0.054}, "notes_on_the_results": {"warnings": ["The Fermi level has reached r²SCAN's own conduction band, whose carriers hold it back, so the barriers are less sure. The edges are read just behind the relaxed atoms.", "Alone, the slab of HfSi₂ has rearranged, moving an atom of Si by 1.8 Å. Its bare levels are that slab's, and the work is measured against it."]}, "run_times": ["structure search with the learned potential PET-MAD and D3 (160 atoms): 320 s on 16 vCPUs (Intel Xeon).", "r²SCAN+rVV10 potentials and edges of a bulk crystal in our DFT code (5 atoms): 7 s on 16 vCPUs (Intel Xeon).", "HSE06 band edges of a bulk crystal in our DFT code (5 atoms): 14 s on 16 vCPUs (Intel Xeon).", "r²SCAN+rVV10 relaxation of a slab in our DFT code, 7 runs (60 to 160 atoms): 56 to 417 s each on 16 vCPUs (AMD EPYC, Intel Xeon).", "r²SCAN+rVV10 single point of a slab in our DFT code, 7 runs (60 to 160 atoms): 47 to 433 s each on 16 vCPUs (AMD EPYC)."]}